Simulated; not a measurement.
{"property": "binding of a point defect to a dislocation", "host": "Mo", "host_structure": "bcc", "dislocation": "1/2⟨111⟩ 71° mixed dislocation", "burgers_vector": "1/2⟨111⟩, 2.71 Å long", "line": "⟨111⟩", "glide_plane": "{110}", "defect": "W in place of Mo", "series": ["Substitutes for Mo, and its vacancy, at the 1/2⟨111⟩ 71° mixed dislocation in Mo, by defect", "W in place of Mo at the dislocations of Mo, by dislocation", "Substitutional W at the 1/2⟨111⟩ 71° mixed dislocation in bcc elements, by host"], "definition": "The defect's energy in the perfect crystal less that at its best place found at the core, each over the same cell without it, so that a positive value means attraction. The defect is defined by the atoms added and removed, and may take any shape.", "cell": "A periodic cell of 609 atoms, 8.1 Å long along the line, has two straight dislocations of opposite sign. Each lies 22 Å from the nearest other, and the cell was strained to cancel its mean normal stresses across the line, which leaves shear stresses of up to 0.6 GPa. One dislocation takes the defect.", "method": "Plane-wave PAW DFT in our DFT code, at 0 K, with no vibrations or spin–orbit coupling. Every run has a cutoff of 330 eV (the middle of its fade, and below the program's default for many elements) and Gaussian smearing of 0.25 eV. PBEsol relaxed the structures, at its own lattice. The values in r²SCAN and RPBE are single points on those, scaled to each one's own volume. Each supercell's energy follows our DFT code's search for lower electronic states, magnetic ones included. The reference is a perfect supercell of 216 atoms with the same length along the line. Forces are under 0.02 eV/Å, with the atoms over 11 Å across the line from the defect held, on a 1×1×2 k-mesh that is shifted by a quarter step. Half-shifted meshes of 2×2×8 and 3×3×8 in the two cells, run from the same moments with no new search, change PBEsol's binding by +0.00 eV, which is added to each method's value. They also decide between places within 0.08 eV.", "search": "At the core the learned potential PET-MAD made 33 relaxations, from unlike sites and from random leaps. DFT relaxed 6 structures: the lowest of those and some sites picked for their strain or bonding. The perfect crystal was searched likewise, with 1 in DFT.", "known_errors": "This kind of calculation narrowly missed its check against measurements. r²SCAN gave 9 of 13 bindings within a factor of 1.5 (median error 18%), while H in Al, N in Fe, O in Ta and Ag in Al were 36 to 70% too weak. Differences between like cases had 13 of 16 signs right, but a median error of 53%, where 50% was allowed. That covers only the hosts Al, Fe, Ni, Cu, Ag, Ta and W. In a test with embedded-atom potentials, this cell bound a vacancy 9% more strongly in W and 9% more strongly in Fe than a cell over twice as wide. In 5 DFT repeats, a line at least half as long again changed the binding by 0.015 eV (3%) on average. In 11 random cases, a search twice as wide and from another seed changed none by over 0.03 eV (3%). On nine bindings in Al, Cu, Mo and W, eight of them in smaller cells, r²SCAN in VASP differed by 0.012 eV (2%) on average, and by at most 0.035 eV (9%). On 27 in Al, Nb and Ta it differed by 0.029 eV (4%) on average, and most for Fe, whose moments differed too: by 0.12 eV (14%) in Ta, and by 0.23 eV in Nb, where our DFT code found no binding. In 58 tests of r²SCAN, PBEsol and RPBE on small cells, these settings gave forces within 0.5% of those at 600 eV with the default cores.", "doubts": ["Some of these results are doubtful; see the notes after them."], "binding_energy_eV": {"PBEsol": -0.01, "r²SCAN": -0.02, "RPBE": -0.01}, "agreement": "At least one is within 0.03 eV of zero, so the sign is unsure. They span 0.01 eV, or 75% of their mean size.", "by_place": {"about": "PBEsol's binding at each unlike place that it relaxed, on the relaxations' mesh, plus the finer meshes' change of the best place's binding. So the other rows can be 0.1 eV off.", "columns": ["x from the core's middle (Å)", "y", "the clean site's volume (% over the crystal's)", "nearest atoms", "binding (eV)"], "rows": [[2.8, 4.1, 3.9, "14 Mo at 2.66–3.24 Å", -0.01], [-18.5, 0.2, 0.0, "14 Mo at 2.71–3.13 Å", 0.0, "between the dislocations"], [6.0, -0.1, -0.6, "13 Mo at 2.60–3.17 Å", -0.02], [0.0, -2.8, -4.9, "14 Mo at 2.59–3.09 Å", -0.05], [-1.5, 1.9, 12.4, "11 Mo at 2.65–3.25 Å", -0.07], [1.2, -0.5, -3.1, "11 Mo at 2.47–3.08 Å", -0.12]]}, "structures_in_PBEsol": {"about": "Of the main states. Atoms are given in Å from the guest, with z along the line, and at the core y normal to {110}. The crystal's nearest neighbours are 2.71 Å apart. A Löwdin charge depends on its basis, and suits only a comparison of the two places.", "clean_core": {"atoms_unlike_the_crystal's_by_common_neighbour_analysis_in_2.71_ang_of_line": {"other": 4}}, "at_the_core": {"ang_from_the_core's_middle": 5.0, "side": "away from the extra half-plane (stretched)", "clean_site's_Voronoi_volume_percent_over_the_crystal's": 3.9, "nearest_atoms": "14 Mo at 2.66–3.24 Å", "ang_off_its_site": 0.0, "host_atoms_that_moved_over_0.3_bonds": 0, "Lowdin_charge_e": 0.14, "moment_added_to_the_cell_muB": 0.0, "atoms": ["W 0.00 0.00 0.00", "Mo -1.20 -2.18 0.94", "Mo -1.44 2.11 0.82", "Mo 1.56 -2.06 -0.81", "Mo 0.00 0.00 -2.71", "Mo 0.00 0.00 2.71", "Mo 1.25 2.23 -0.93", "Mo 2.71 0.15 0.95", "Mo -2.77 -0.12 -1.02", "Mo -1.20 -2.18 -1.78", "Mo 1.25 2.22 1.78", "Mo -1.44 2.11 -1.89", "Mo 1.55 -2.06 1.90", "Mo 2.71 0.15 -1.76", "Mo -2.77 -0.12 1.69"]}, "in_the_perfect_crystal": {"nearest_atoms": "14 Mo at 2.71–3.13 Å", "ang_off_its_site": 0.0, "host_atoms_that_moved_over_0.3_bonds": 0, "Lowdin_charge_e": 0.13, "moment_added_to_the_cell_muB": 0.0, "atoms": ["W 0.00 0.00 0.00", "Mo 0.00 0.00 -2.71", "Mo 0.00 0.00 2.71", "Mo -1.28 -2.22 0.90", "Mo 1.28 -2.21 -0.90", "Mo -2.56 0.00 -0.90", "Mo 2.56 0.00 0.90", "Mo -1.28 2.22 0.90", "Mo 1.28 2.22 -0.90", "Mo -1.28 -2.21 -1.81", "Mo -2.55 0.00 1.81", "Mo 1.28 -2.21 1.81", "Mo 2.55 0.00 -1.81", "Mo 1.28 2.21 1.81", "Mo -1.28 2.21 -1.81"]}}, "notes_on_the_results": {"doubts": ["The defect is hardly bound or is repelled, so the value is only that of the best place tried, 5 Å from the core's middle, and would tend to zero farther out."]}, "run_times": ["PBEsol relaxation of the host alone in the dipole's cell, with a search for lower electronic states, in our DFT code (609 atoms): 175 s on one H200.", "a search of a defect's sites and shapes, with the learned potential PET-MAD, 2 runs (216 to 609 atoms): 52 to 108 s each on 16 vCPUs (AMD EPYC, Intel Xeon).", "PBEsol relaxation of the defect in the dipole's cell, with a search for lower electronic states, in our DFT code, 6 runs (609 atoms): 157 to 168 s each on one H200.", "PBEsol single point of the host alone in the dipole's cell, on a finer mesh, in our DFT code (609 atoms): 94 s on one H100.", "PBEsol single point of the defect in the dipole's cell, on a finer mesh, in our DFT code, 3 runs (609 atoms): 84 to 85 s each on one H200.", "r²SCAN single point of the defect in the dipole's cell, with a search for lower electronic states, in our DFT code (609 atoms): 258 s on one H200.", "r²SCAN single point of the host alone in the dipole's cell, with a search for lower electronic states, in our DFT code (609 atoms): 256 s on one H100.", "RPBE single point of the defect in the dipole's cell, with a search for lower electronic states, in our DFT code (609 atoms): 142 s on one H200.", "RPBE single point of the host alone in the dipole's cell, with a search for lower electronic states, in our DFT code (609 atoms): 140 s on one H200.", "PBEsol relaxation of the host alone in the perfect supercell, with a search for lower electronic states, in our DFT code (216 atoms): 694 s on 16 vCPUs (AMD EPYC).", "PBEsol relaxation of the defect in the perfect supercell, with a search for lower electronic states, in our DFT code (216 atoms): 742 s on 16 vCPUs (AMD EPYC).", "PBEsol single point of the host alone in the perfect supercell, on a finer mesh, in our DFT code (216 atoms): 24 s on one H100.", "PBEsol single point of the defect in the perfect supercell, on a finer mesh, in our DFT code (216 atoms): 29 s on one H200.", "r²SCAN single point of the defect in the perfect supercell, with a search for lower electronic states, in our DFT code (216 atoms): 1,424 s on 16 vCPUs (AMD EPYC).", "r²SCAN single point of the host alone in the perfect supercell, with a search for lower electronic states, in our DFT code (216 atoms): 1,395 s on 16 vCPUs (AMD EPYC).", "RPBE single point of the defect in the perfect supercell, with a search for lower electronic states, in our DFT code (216 atoms): 654 s on 16 vCPUs (AMD EPYC).", "RPBE single point of the host alone in the perfect supercell, with a search for lower electronic states, in our DFT code (216 atoms): 748 s on 16 vCPUs (AMD EPYC)."]}